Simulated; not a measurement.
{"formula": "MnIn12", "space_group": "Im-3", "property": "orbital make-up of the electronic states", "method": {"name": "r²SCAN, with Löwdin's projections of the states", "program": "our DFT code", "known_error": "In our tests on 61 crystals, our DFT code and VASP agreed within 0.05 eV on a centre and 1 point on a share nine times in ten, but another choice of orbitals often changes a share by 10 to 60% of itself, and typically moves a centre by 0.1 eV, or by 0.3 for an early metal's d and 0.7 for a metal's p."}, "notes": ["Our DFT code projects the states on free atoms' orbitals, made orthogonal by Löwdin's method, and our own script averages over energy, so counts and shares are approximate.", "A shell's centre is the mean energy of the middle 80% of its filled states, over all its element's atoms, and its marks are the means around their 10% and 90% points. Its count includes its share of the bonds, so a formally empty shell has one too.", "Energies are from the Fermi level, and states are counted down to −12 eV, or −17 for In 5s and In 5p. A shell may have gaps between its marks, so its centre is a mean and needn't be a level. Weight in a distant band can pull a mark far out, and the centre too.", "Densities of states are of both spins, and are converged to about 5%, except beside narrow peaks and in dips. Those at the Fermi level are averaged over about 0.1 eV, so beside a steep edge they take in its tail.", "The rest of the states lies in shells that aren't named, such as most elements' outer s, or in no orbital, as between the atoms. Most metals' empty p shells aren't projected on, so their neighbours' counts and shares take in part of that weight.", "These states are calculated without spin–orbit coupling, which would split In 5p.", "The remaining notes are on the crystal's structure and ground state.", "r²SCAN can give a metal moments that are too large, or that the real one lacks, and can choose the wrong order."], "caution": "The crystal's structure or ground state is in some doubt; see the notes after the results.", "values": {"filled_shells": {"Mn 3d": {"electrons_per_atom": 5.5, "centre_eV": -3.4, "lower_mark_eV": -4.4, "upper_mark_eV": -1.3}, "In 5s": {"electrons_per_atom": 1.2, "centre_eV": -4.84, "lower_mark_eV": -8.7, "upper_mark_eV": -1.1}, "In 5p": {"electrons_per_atom": 1.8, "centre_eV": -3.58, "lower_mark_eV": -7.9, "upper_mark_eV": -0.6}}, "states_at_the_fermi_level_per_eV_per_atom": 0.39, "mean_states_per_eV_per_atom_in_ranges_from_the_fermi_level": {"−1.5 to 0 eV": 0.45, "−0.3 to 0 eV": 0.42, "0 to 0.3 eV": 0.44, "0 to 1.5 eV": 0.49}, "shares_at_the_fermi_level_percent": {"In 5p": 63, "In 5s": 22, "Mn 3d": 11, "the rest": 4}, "states_at_the_fermi_level_per_eV_per_atom_of_its_element": {"Mn 3d": 0.56, "In 5s": 0.092, "In 5p": 0.26}}, "structure": {"cell": {"a": 8.648}, "sites": [["Mn", "2a", 0, 0, 0], ["In", "24g", 0, 0.1863, 0.3074]], "relaxed_in": "r²SCAN", "starting_structure": "a guess, made by putting other elements into another crystal's structure, and relaxing or resizing it with learned potentials"}, "ground_state": {"method": "r²SCAN", "program": "our DFT code", "energy_above_hull_meV_per_atom": 24, "magnetic_order": "antiferromagnetic", "kind_of_order_is_decided_in_this_method": false}, "notes_on_the_results": {"notes": ["Within 1.5 eV of the Fermi level the density of states, per eV and atom and averaged over about 0.1 eV, is highest (0.70) at the upper end of that range. Within 1.5 eV of the Fermi level it is lowest (0.35) at the lower end of that range.", "The remaining notes are on the crystal's structure and ground state.", "The magnetic order is undecided, since the orders that were compared may have ended in different structures or states."]}, "run_times": {"this_property": ["Our DFT code, r²SCAN single point with density of states (26 atoms, 4×4×4 k-mesh, 8×8×8 k-mesh for the density of states, spin-polarised): 57 s on 16 vCPUs (AMD EPYC)."]}}